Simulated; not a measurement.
{"series": "Wet etching by water, helped by NH₄⁺, with 3 further water molecules: Si–OH, with OH or OSiH₃ on the centre", "what_changes": "the number of OSiH₃ groups on the centre", "about": "These values are gathered from the members' own records, and the series may have further members that aren't given here. A pair of members is compared in the methods that have both. The methods disagree on it if two put it in opposite orders, each by more than any stated margin, and it's otherwise too close to tell if one is within that margin. Signs are counted likewise. A percentage is null where the mean size is within the margin. Agreement between methods doesn't show that they're right.", "quantities": [{"quantity": "the free-energy barrier at 25 °C, in kJ/mol, as the largest rise from the separate reactants, their complex or an intermediate", "methods_and_checks": ["Each cluster is a free molecule, whose name gives the bond that breaks after a dash, or as atoms 1 and 2 of its SMILES, and one step's rate isn't a film's etch rate. The functionals' values are def2-TZVPD single points by PySCF 2.15.1, in SMD water unless another continuum is named, on B3LYP-D4's structures, which a learned potential proposed, and with B3LYP-D4's vibrations. Any CCSD(T) is Psi4 1.11's DLPNO, with MP2's correction to the basis limit and ωB97M-V's solvation. The separate reactants are the cluster alone, and the etchant with its waters, each at 1 mol/L but for water, which is pure. Every method's barrier is along the path whose top is the lowest found by ωB97M-V, though it may start from a minimum beside that path, and every method's highest free energy is on that same path, which needn't be the lowest by the other methods. These calculations missed their check against measurements. ωB97M-V's barriers are 13 kJ/mol (17%) off on average for molecules in water, and order 49 of 53 clearly different pairs rightly, but its differences are about as far off as the measured ones are large. Against films' etch rates it's 27 kJ/mol (30%) off for Si, Ge and their compounds, and 44 (54%) too low for metals' oxides. It orders only 24 of 35 clear pairs of films rightly, and wrongly makes nitride faster than silica in dilute HF, and Ge slower than Si in H₂O₂.", "Water's own path also runs in such a bath, so a barrier above water's doesn't mean that this etchant slows the step."], "members": [{"member": "Si(OH)₃–OH", "note": "Associative.", "ωB97M-V": 99.5, "PBE0-D3(BJ)": 90.8, "r²SCAN-D4": 77.9, "LC-ωPBE-D3(BJ)": 98.9, "CCSD(T)": 109.6, "ωB97M-V in C-PCM": 108.6}, {"member": "Si(OSiH₃)₃–OH", "note": "Associative.", "ωB97M-V": 100.3, "PBE0-D3(BJ)": 90.7, "r²SCAN-D4": 79.6, "LC-ωPBE-D3(BJ)": 97.9, "ωB97M-V in C-PCM": 110.4}], "agreement": {"margin": 4.0, "all methods": {"on_each_member's_sign": {"agree": 2, "disagree": 0}, "on_each_pair's_order": {"agree": 0, "disagree": 0, "too_close_to_tell": 1}}, "PBE0-D3(BJ) against ωB97M-V": {"on_each_member's_sign": {"agree": 2, "disagree": 0}, "on_each_pair's_order": {"agree": 0, "disagree": 0, "too_close_to_tell": 1}, "mean_difference": -9.15, "mean_absolute_difference_as_percent_of_the_mean_size": 9.2, "mean_absolute_difference_in_changes_between_members_as_percent_of_their_mean_size": null}, "r²SCAN-D4 against ωB97M-V": {"on_each_member's_sign": {"agree": 2, "disagree": 0}, "on_each_pair's_order": {"agree": 0, "disagree": 0, "too_close_to_tell": 1}, "mean_difference": -21.1, "mean_absolute_difference_as_percent_of_the_mean_size": 21.2, "mean_absolute_difference_in_changes_between_members_as_percent_of_their_mean_size": null}, "LC-ωPBE-D3(BJ) against ωB97M-V": {"on_each_member's_sign": {"agree": 2, "disagree": 0}, "on_each_pair's_order": {"agree": 0, "disagree": 0, "too_close_to_tell": 1}, "mean_difference": -1.5, "mean_absolute_difference_as_percent_of_the_mean_size": 1.5, "mean_absolute_difference_in_changes_between_members_as_percent_of_their_mean_size": null}, "ωB97M-V in C-PCM against ωB97M-V": {"on_each_member's_sign": {"agree": 2, "disagree": 0}, "on_each_pair's_order": {"agree": 0, "disagree": 0, "too_close_to_tell": 1}, "mean_difference": 9.6, "mean_absolute_difference_as_percent_of_the_mean_size": 9.6, "mean_absolute_difference_in_changes_between_members_as_percent_of_their_mean_size": null}}}, {"quantity": "the path's highest free energy above the separate reactants at 25 °C, in kJ/mol", "methods_and_checks": ["Each cluster is a free molecule, whose name gives the bond that breaks after a dash, or as atoms 1 and 2 of its SMILES, and one step's rate isn't a film's etch rate. The functionals' values are def2-TZVPD single points by PySCF 2.15.1, in SMD water unless another continuum is named, on B3LYP-D4's structures, which a learned potential proposed, and with B3LYP-D4's vibrations. Any CCSD(T) is Psi4 1.11's DLPNO, with MP2's correction to the basis limit and ωB97M-V's solvation. The separate reactants are the cluster alone, and the etchant with its waters, each at 1 mol/L but for water, which is pure. Every method's barrier is along the path whose top is the lowest found by ωB97M-V, though it may start from a minimum beside that path, and every method's highest free energy is on that same path, which needn't be the lowest by the other methods. These calculations missed their check against measurements. ωB97M-V's barriers are 13 kJ/mol (17%) off on average for molecules in water, and order 49 of 53 clearly different pairs rightly, but its differences are about as far off as the measured ones are large. Against films' etch rates it's 27 kJ/mol (30%) off for Si, Ge and their compounds, and 44 (54%) too low for metals' oxides. It orders only 24 of 35 clear pairs of films rightly, and wrongly makes nitride faster than silica in dilute HF, and Ge slower than Si in H₂O₂.", "Water's own path also runs in such a bath, so a barrier above water's doesn't mean that this etchant slows the step."], "members": [{"member": "Si(OH)₃–OH", "ωB97M-V": 99.5, "PBE0-D3(BJ)": 90.8, "r²SCAN-D4": 77.9, "LC-ωPBE-D3(BJ)": 98.9, "CCSD(T)": 109.6, "ωB97M-V in C-PCM": 108.6}, {"member": "Si(OSiH₃)₃–OH", "ωB97M-V": 100.3, "PBE0-D3(BJ)": 90.7, "r²SCAN-D4": 79.6, "LC-ωPBE-D3(BJ)": 97.9, "ωB97M-V in C-PCM": 110.4}], "agreement": {"margin": 4.0, "all methods": {"on_each_member's_sign": {"agree": 2, "disagree": 0}, "on_each_pair's_order": {"agree": 0, "disagree": 0, "too_close_to_tell": 1}}, "PBE0-D3(BJ) against ωB97M-V": {"on_each_member's_sign": {"agree": 2, "disagree": 0}, "on_each_pair's_order": {"agree": 0, "disagree": 0, "too_close_to_tell": 1}, "mean_difference": -9.15, "mean_absolute_difference_as_percent_of_the_mean_size": 9.2, "mean_absolute_difference_in_changes_between_members_as_percent_of_their_mean_size": null}, "r²SCAN-D4 against ωB97M-V": {"on_each_member's_sign": {"agree": 2, "disagree": 0}, "on_each_pair's_order": {"agree": 0, "disagree": 0, "too_close_to_tell": 1}, "mean_difference": -21.1, "mean_absolute_difference_as_percent_of_the_mean_size": 21.2, "mean_absolute_difference_in_changes_between_members_as_percent_of_their_mean_size": null}, "LC-ωPBE-D3(BJ) against ωB97M-V": {"on_each_member's_sign": {"agree": 2, "disagree": 0}, "on_each_pair's_order": {"agree": 0, "disagree": 0, "too_close_to_tell": 1}, "mean_difference": -1.5, "mean_absolute_difference_as_percent_of_the_mean_size": 1.5, "mean_absolute_difference_in_changes_between_members_as_percent_of_their_mean_size": null}, "ωB97M-V in C-PCM against ωB97M-V": {"on_each_member's_sign": {"agree": 2, "disagree": 0}, "on_each_pair's_order": {"agree": 0, "disagree": 0, "too_close_to_tell": 1}, "mean_difference": 9.6, "mean_absolute_difference_as_percent_of_the_mean_size": 9.6, "mean_absolute_difference_in_changes_between_members_as_percent_of_their_mean_size": null}}}]}